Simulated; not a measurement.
{"formula": "Rb3HPo", "space_group": "Pm-3m", "property": "band gap", "method": {"name": "HSE06, without phonons or spin–orbit coupling, but for the values that name the coupling", "program": "dft", "known_error": "We have no test against measurement on compounds of Po or At, and in our tests on 56 of Tl, Pb or Bi, HSE06 without spin–orbit coupling missed the measured gap by 0.5 eV on average, and was usually too wide."}, "notes": ["The change that spin–orbit coupling makes to the gap is from HSE06 made self-consistent with it.", "In our tests on 16 gaps under 4 eV, HSE06 with the coupling was 0.2 eV narrower than measured on average, and it can be 1 eV narrower in an ionic crystal.", "The remaining notes are on the crystal's structure and ground state.", "Nearly all the compounds of Po from which the hull is built are copies of like elements' compounds, so a missing competing phase is likelier than usual."], "structure": {"cell": {"a": 5.623}, "sites": [["Rb", "3c", 0, 0.5, 0.5], ["H", "1b", 0.5, 0.5, 0.5], ["Po", "1a", 0, 0, 0]], "relaxed_in": "r²SCAN+rVV10", "starting_structure": "a guess, made by putting other elements into another crystal's structure, with its cell estimated from like compounds, by learned potentials and a fit to DFT's volumes"}, "values": {"band_gap_eV": 2.9, "gap_type": "direct", "valence_top_at": "Γ", "conduction_bottom_at": "Γ", "least_direct_gap_eV": 2.9, "band_gap_with_spin_orbit_eV": 2.25, "least_direct_gap_with_spin_orbit_eV": 2.25}, "ground_state": {"method": "r²SCAN+rVV10", "program": "dft", "energy_above_hull_meV_per_atom": 0, "band_gap_eV": 2.68, "band_gap_with_spin_orbit_eV": 2.09, "magnetic_order": "none"}, "run_times": {"this_property": ["HSE06 single point with band energies (5 atoms, 54 k-points, bands at 2 k-points): 10 s on 16 vCPUs (Intel Xeon).", "HSE06 single point (5 atoms, 3×3×3 k-mesh): 4 s on 16 vCPUs (Intel Xeon).", "HSE06+SOC single point (5 atoms, 3×3×3 k-mesh): 24 s on 16 vCPUs (Intel Xeon).", "Together these used 10 vCPU-minutes."]}}